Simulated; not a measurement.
{"series": "Paramagnetic pairs with a vacancy of Si in 4H-SiC, at the charge -2", "what_changes": "its partner (a small v is a vacancy)", "about": "These values are gathered from the members' own records, and the series may have further members that aren't given here. A pair of members is compared in the methods that have both. The methods disagree on it if two put it in opposite orders, each by more than any stated margin, and it's otherwise too close to tell if one is within that margin. Signs are counted likewise. A percentage is null where the mean size is within the margin. Agreement between methods doesn't show that they're right.", "quantities": [{"quantity": "the principal hyperfine coupling of ¹³C, for the shell and along the axis where it's largest in HSE06, in MHz", "methods_and_checks": ["These are calculated by DFT in VASP, in HSE06, a dielectric-dependent PBE0, r²SCAN and PBEsol, all at HSE06's static structure, with no spin–orbit coupling. Even in the hybrids, a small isotropic part can be off by tens of per cent or more for that reason, as each record's tests on radicals show. Each cell has one k-point. For the same spin density a coupling goes as 1/S. Against measured couplings, HSE06's median error in size was 7% for nuclei other than transition-metal guests' own, which passed our check, and 39% for those, which missed it: d³ and d⁵ ions were too small, and the d⁷ and d⁸ ions of Co, Ni and Cu too large."], "members": [{"member": "As_Si, S = 1/2", "note": "on the quasi-cubic site of Si and the quasi-cubic site of Si", "HSE06": 232.0, "DD-PBE0": 212.0, "r²SCAN": 270.0, "PBEsol": 165.0}, {"member": "C_Si, S = 1", "note": "on the hexagonal site of Si and the quasi-cubic site of Si; another state is close", "HSE06": 127.0, "DD-PBE0": 119.0, "r²SCAN": 154.0, "PBEsol": 101.0}, {"member": "F_C, S = 1/2", "note": "on the hexagonal site of Si and the quasi-cubic site of C", "HSE06": 246.0, "DD-PBE0": 229.0, "r²SCAN": 288.0, "PBEsol": 186.0}, {"member": "F_i, S = 1/2", "note": "on the quasi-cubic site of Si", "HSE06": 217.0, "DD-PBE0": 198.0, "r²SCAN": 258.0, "PBEsol": 155.0}, {"member": "H_i, S = 1/2", "note": "on the quasi-cubic site of Si", "HSE06": 230.0, "DD-PBE0": 214.0, "r²SCAN": 272.0, "PBEsol": 170.0}, {"member": "N_C, S = 1/2", "note": "on the hexagonal site of C and the quasi-cubic site of Si", "HSE06": 239.0, "DD-PBE0": 222.0, "r²SCAN": 279.0, "PBEsol": 178.0}, {"member": "P_Si, S = 1/2", "note": "on the hexagonal site of Si and the quasi-cubic site of Si", "HSE06": 230.0, "DD-PBE0": 207.0, "r²SCAN": 265.0, "PBEsol": 161.0}, {"member": "Ti_Si, S = 1", "note": "on the hexagonal site of Si and the quasi-cubic site of Si", "HSE06": 110.0, "DD-PBE0": 103.0, "r²SCAN": 127.0, "PBEsol": 90.3}, {"member": "V_Si, S = 1/2", "note": "on the hexagonal site of Si and the quasi-cubic site of Si; another state is close", "HSE06": 229.0, "DD-PBE0": 205.0, "r²SCAN": 264.0, "PBEsol": 164.0}], "agreement": {"margin": 1.0, "all methods": {"on_each_member's_sign": {"agree": 9, "disagree": 0}, "on_each_pair's_order": {"agree": 31, "disagree": 2, "too_close_to_tell": 3}}, "DD-PBE0 against HSE06": {"on_each_member's_sign": {"agree": 9, "disagree": 0}, "on_each_pair's_order": {"agree": 32, "disagree": 1, "too_close_to_tell": 3}, "mean_difference": -16.8, "mean_absolute_difference_as_percent_of_the_mean_size": 8.1, "mean_absolute_difference_in_changes_between_members_as_percent_of_their_mean_size": 13.5}, "r²SCAN against HSE06": {"on_each_member's_sign": {"agree": 9, "disagree": 0}, "on_each_pair's_order": {"agree": 32, "disagree": 1, "too_close_to_tell": 3}, "mean_difference": 35.2, "mean_absolute_difference_as_percent_of_the_mean_size": 17.0, "mean_absolute_difference_in_changes_between_members_as_percent_of_their_mean_size": 17.8}, "PBEsol against HSE06": {"on_each_member's_sign": {"agree": 9, "disagree": 0}, "on_each_pair's_order": {"agree": 31, "disagree": 1, "too_close_to_tell": 4}, "mean_difference": -54.4, "mean_absolute_difference_as_percent_of_the_mean_size": 26.3, "mean_absolute_difference_in_changes_between_members_as_percent_of_their_mean_size": 36.5}}}, {"quantity": "the principal hyperfine coupling of ²⁹Si, for the shell and along the axis where it's largest in HSE06, in MHz", "methods_and_checks": ["These are calculated by DFT in VASP, in HSE06, a dielectric-dependent PBE0, r²SCAN and PBEsol, all at HSE06's static structure, with no spin–orbit coupling. Even in the hybrids, a small isotropic part can be off by tens of per cent or more for that reason, as each record's tests on radicals show. Each cell has one k-point. For the same spin density a coupling goes as 1/S. Against measured couplings, HSE06's median error in size was 7% for nuclei other than transition-metal guests' own, which passed our check, and 39% for those, which missed it: d³ and d⁵ ions were too small, and the d⁷ and d⁸ ions of Co, Ni and Cu too large."], "members": [{"member": "As_Si, S = 1/2", "note": "on the quasi-cubic site of Si and the quasi-cubic site of Si", "HSE06": 35.7, "DD-PBE0": 31.4, "r²SCAN": 34.2, "PBEsol": 23.3}, {"member": "C_Si, S = 1", "note": "on the hexagonal site of Si and the quasi-cubic site of Si; another state is close", "HSE06": 19.4, "DD-PBE0": 17.5, "r²SCAN": 19.2, "PBEsol": 14.3}, {"member": "F_C, S = 1/2", "note": "on the hexagonal site of Si and the quasi-cubic site of C", "HSE06": 33.5, "DD-PBE0": 29.6, "r²SCAN": 32.4, "PBEsol": 22.2}, {"member": "F_i, S = 1/2", "note": "on the quasi-cubic site of Si", "HSE06": 35.4, "DD-PBE0": 30.9, "r²SCAN": 33.6, "PBEsol": 22.1}, {"member": "H_i, S = 1/2", "note": "on the quasi-cubic site of Si", "HSE06": 34.3, "DD-PBE0": 30.3, "r²SCAN": 32.9, "PBEsol": 22.5}, {"member": "N_C, S = 1/2", "note": "on the hexagonal site of C and the quasi-cubic site of Si", "HSE06": 34.3, "DD-PBE0": 30.2, "r²SCAN": 32.9, "PBEsol": 22.6}, {"member": "P_Si, S = 1/2", "note": "on the hexagonal site of Si and the quasi-cubic site of Si. In PBEsol this coupling differs between the one k-point and a mesh by 13% of the larger.", "HSE06": 34.8, "DD-PBE0": 30.3, "r²SCAN": 32.9, "PBEsol": 22.3}, {"member": "Ti_Si, S = 1", "note": "on the hexagonal site of Si and the quasi-cubic site of Si. In PBEsol this coupling differs between the one k-point and a mesh by 19% of the larger.", "HSE06": 13.6, "DD-PBE0": 12.3, "r²SCAN": 13.1, "PBEsol": 9.9}, {"member": "V_Si, S = 1/2", "note": "on the hexagonal site of Si and the quasi-cubic site of Si; another state is close. In PBEsol this coupling differs between the one k-point and a mesh by 14% of the larger.", "HSE06": 32.8, "DD-PBE0": 28.3, "r²SCAN": 31.1, "PBEsol": 20.7}], "agreement": {"margin": 1.0, "all methods": {"on_each_member's_sign": {"agree": 9, "disagree": 0}, "on_each_pair's_order": {"agree": 21, "disagree": 0, "too_close_to_tell": 15}}, "DD-PBE0 against HSE06": {"on_each_member's_sign": {"agree": 9, "disagree": 0}, "on_each_pair's_order": {"agree": 24, "disagree": 0, "too_close_to_tell": 12}, "mean_difference": -3.67, "mean_absolute_difference_as_percent_of_the_mean_size": 12.1, "mean_absolute_difference_in_changes_between_members_as_percent_of_their_mean_size": 15.7}, "r²SCAN against HSE06": {"on_each_member's_sign": {"agree": 9, "disagree": 0}, "on_each_pair's_order": {"agree": 24, "disagree": 0, "too_close_to_tell": 12}, "mean_difference": -1.28, "mean_absolute_difference_as_percent_of_the_mean_size": 4.2, "mean_absolute_difference_in_changes_between_members_as_percent_of_their_mean_size": 8.5}, "PBEsol against HSE06": {"on_each_member's_sign": {"agree": 9, "disagree": 0}, "on_each_pair's_order": {"agree": 21, "disagree": 0, "too_close_to_tell": 15}, "mean_difference": -10.4, "mean_absolute_difference_as_percent_of_the_mean_size": 34.3, "mean_absolute_difference_in_changes_between_members_as_percent_of_their_mean_size": 44.8}}}]}